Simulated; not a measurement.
{"reaction": "CH3C(O)OH + Si(OH)(OSiH3)3 → H2O + Si(OSiH3)3(OC(O)(CH3))", "site": "Si(OH)(OSiH3)3 stands for a lone silanol. The surface is silica.", "what": "Exchange. It breaks H–O and Si–O, and makes H–O and Si–O.", "about": "In area-selective deposition, unwanted growth often starts at a few sites or flaws of the surface that should stay bare. This is one first reaction at such a site, of a precursor, a fragment of one, an inhibitor, a co-reactant or a by-product. The second reactant is a small molecule that stands for one site of a surface, and its other groups only cap the bonds that would go on into the solid. It's free in the gas, so it lacks the solid's stiffness, crowding and neighbouring sites, and a cap that bends round and binds can set a value or a trend. Each molecule is taken as a monomer, though some dimerise, as many of Al's do. The entropies and rates are those of two free molecules, so they don't give a chance of sticking to a surface. The reaction was listed by rule, so the same pair may react faster in another way, and its molecules may never have been made. A complex may be held by a cap, and needn't be the lowest. Formulas show which atoms were joined at the start, and no multiple bonds.", "method": {"program": "PySCF 2.15.1, in Gaussian basis sets with density fitting. Elements beyond Kr have scalar-relativistic core potentials, and lighter ones no relativity.", "search": "The learned potential OrbMol-v2 searched each molecule's shapes, conformers and spins. It sought the path from random guesses with the bonds half made, and by drawing the free molecules together, and followed each saddle down on both sides. Isomers of one complex are taken to interconvert freely.", "structures": "The lowest few forms of each molecule and the lowest path's saddles were relaxed in ωB97X-D3(BJ), in def2-TZVP with def2-SVP on C and H. So were that path's intermediates, and the reactants' complex and the deepest one where the potential binds them by over 34 kJ/mol, in one whole spin. That functional also gave the harmonic vibrations (by finite differences), the dipoles, the Mayer bond orders and the Hirshfeld charges, whose free atoms are spherical, spin-restricted Hartree–Fock ones.", "energies": "Single points on those structures in def2-TZVPD, with no counterpoise correction. ωB97M-V is the main method, and each molecule has the spin that is lowest in it. Open shells are unrestricted, and so is a singlet saddle, pair's complex or molecule with a partly filled d shell, where ωB97X-D3(BJ) finds that lower. Those states were tested for stability only in that functional, from which the others start. The d⁰ molecules of Cr, Ru and Os were tested too, unless a doubt says otherwise, but are taken as open shells only where all four functionals prefer that by 8 kJ/mol or more, since exact exchange favours it. Other singlet molecules are restricted and untested. r²SCAN has no exact exchange, and usually puts barriers too low. Spin–orbit coupling is left out, but for the levels of free O, OH and halogen atoms, which are from separate first-order PBE0 runs in our DFT code.", "thermal_terms": "Ideal gases at 1 bar, of rigid rotors with unscaled harmonic vibrations, each in one conformer. The entropy of modes under about 100 cm⁻¹ is damped by Grimme's formula. All the methods share these terms.", "rates": "Transition-state theory from the free reactants over each saddle, with Eckart's tunnelling. That is in series with their meeting, as hard spheres 5 Å across, and with the products' parting, by detailed balance with such a meeting (or for a single product, with its falling apart at kT/h). They're forward rates, in the limit of high pressure, with any complex in a steady state. An error of 10 kJ/mol changes one eightfold at 300 °C. The shared entropies' error can be tenfold too, and isn't in the spread."}, "known_errors": ["Against measurements on small molecules, ωB97M-V missed three of our five marks. Its reaction enthalpies are off by 7 kJ/mol on average (8%) in 27 cases with no transition metal, which passed, and by 20 (24%) in 14 with one, which missed. Its 16 rates of abstraction are off threefold on average, which passed. Its 12 other rates are off twentyfold, and their changes between like cases by 106%, which missed. The worst are its only two of transition metals: Ti(NMe2)4 with NH3 is ten million times too slow, for no known reason, and Fe(CO)4 with H2, which changes spin, 20,000 times too fast. Its 20 activation energies are off by 7 kJ/mol (42%), which missed. In that order CCSD(T), which lacks that Ti case, is off by 6%, 16%, elevenfold, eightfold and 21%. Four more cases have no calculated rate. Nearly all the rates are of silanes and germanes, and none is of Mo, W, Ru, Rh or Ir, nor of an exchange between centres, a silylation, an addition to an oxo or a transfer of O.", "In 47 random cases with a rate, most of them small, a separate search from other random starts gave one over ten times higher in 1 (2%), by 300,000 times, and over ten times lower in 2.", "DFT refines only the potential's lowest saddle for a stage, unless that fails. ", "No site's model was checked against a measurement on a surface. So a small difference between two sites may be chance."], "molecules": {"CH3C(O)OH": {"spin": "singlet", "reacting_bonds": ["H–O 0.97 Å, order 0.95"], "dipole_D": 1.77, "symmetry_number": 1}, "Si(OH)(OSiH3)3": {"spin": "singlet", "reacting_bonds": ["Si–O 1.63 Å, order 1.34"], "charges_e": ["Si +0.61"], "dipole_D": 0.85, "symmetry_number": 1}, "H2O": {"spin": "singlet", "reacting_bonds": ["H–O 0.96 Å, order 1.00"], "dipole_D": 2.05, "symmetry_number": 2}, "Si(OSiH3)3(OC(O)(CH3))": {"spin": "singlet", "reacting_bonds": ["Si–O 1.68 Å, order 1.03; summed over that group's 2 donor atoms, 1.11"], "charges_e": ["Si +0.62"], "dipole_D": 1.88, "symmetry_number": 1}}, "reaction_enthalpy_at_298_K_kJ_mol": {"ωB97M-V": -3.5, "PW6B95-D3(BJ)": -4.3, "PBE0-D3(BJ)": 0.4, "r²SCAN-D4": 0.1, "range": "4.7 kJ/mol, of values near zero", "signs": "too near zero to tell"}, "of_which_zero_point_kJ_mol": -3.8, "reaction_entropy_at_298_K_J_mol_K": -48.9, "ωB97M-V_reaction_free_energy_at_1_bar_kJ_mol": {"100 °C": 14.5, "200 °C": 18.9, "300 °C": 23.1, "400 °C": 27.2}, "paths": [{"whole_spin": "singlet", "tries": 224, "path": "The lowest found. A lower one may exist.", "stages": [{"saddle_between": "the reactants' complex and the products' complex, by descents on the potential, whose saddle is like this one", "imaginary_mode_cm-1": "70i", "enthalpy_over_the_free_reactants_at_298_K_kJ_mol": {"ωB97M-V": 21.9, "PW6B95-D3(BJ)": 22.1, "PBE0-D3(BJ)": 19.6, "r²SCAN-D4": 16.1, "range": "6.0 kJ/mol, 30% of their mean size", "signs": "agree"}, "of_which_zero_point_kJ_mol": 6.8, "entropy_at_298_K_J_mol_K": -239.0, "parting": ["H–O 1.42 Å, order 0.28", "Si–O 1.85 Å, order 0.81"], "forming": ["H–O 1.06 Å, order 0.73", "Si–O 1.82 Å, order 0.76"], "charge_on_the_first_reactants_atoms_e": 0.06, "structure_Å": "C 0.00 0.00 0.00; H 0.55 0.71 0.64; H -0.30 -0.84 0.64; H 0.64 -0.35 -0.82; C -1.23 0.67 -0.54; O -2.03 1.15 0.37; O -1.46 0.75 -1.75; H -2.59 1.60 -1.79; O -3.32 2.22 -1.35; H -4.09 2.46 -1.89; Si -3.81 1.54 0.30; O -3.75 1.65 1.96; Si -2.69 1.14 3.10; H -2.28 -0.27 2.88; H -3.37 1.24 4.41; H -1.47 1.99 3.13; O -4.37 0.07 -0.16; Si -4.23 -1.46 0.40; H -4.75 -1.57 1.78; H -2.81 -1.89 0.38; H -5.02 -2.35 -0.50; O -5.09 2.59 0.15; Si -6.12 3.08 1.34; H -6.70 1.93 2.08; H -5.46 4.01 2.30; H -7.22 3.82 0.66"}], "lowest_complexes_found": [{"what": "the reactants' complex", "enthalpy_over_the_free_reactants_at_298_K_kJ_mol": {"ωB97M-V": -45.0, "PW6B95-D3(BJ)": -43.8, "PBE0-D3(BJ)": -42.9, "r²SCAN-D4": -44.6, "range": "2.1 kJ/mol, 5% of their mean size", "signs": "agree"}, "entropy_at_298_K_J_mol_K": -178.5, "parting": ["H–O 0.99 Å, order 0.93", "Si–O 1.66 Å, order 1.18"], "forming": ["H–O 1.74 Å, order 0.07", "Si–O 3.08 Å, order 0.04"], "charge_on_the_first_reactants_atoms_e": 0.05}]}], "rates": {"°C": [100, 200, 300, 400], "log10_rate_constant_cm3_per_molecule_and_s": {"ωB97M-V": [-21.9, -20.9, -20.3, -19.8], "PW6B95-D3(BJ)": [-21.9, -21.0, -20.3, -19.8], "PBE0-D3(BJ)": [-21.6, -20.7, -20.1, -19.6], "r²SCAN-D4": [-21.1, -20.3, -19.8, -19.4], "range": [0.8, 0.7, 0.5, 0.4]}, "ωB97M-V_log10_chance_per_collision": [-12.4, -11.5, -10.9, -10.4], "ωB97M-V_limited_at_300_°C_by": "a saddle", "ωB97M-V_tunnelling_factor_at_the_highest_saddle": [1.0, 1.0, 1.0, 1.0]}, "run_times": ["search over shapes, conformers and spins, with the learned potential OrbMol-v2, 4 runs (3 to 23 atoms): 13 to 189 s each on 4 vCPUs (AMD EPYC, Intel Xeon).", "ωB97X-D3(BJ) relaxations and vibrations, and single points in four functionals, in PySCF, 2 runs (3 to 8 atoms): 18 to 142 s each on 4 vCPUs (AMD EPYC).", "ωB97X-D3(BJ) relaxations and vibrations, and single points in four functionals, in PySCF, 2 runs (18 to 23 atoms): 841 to 3,399 s each on 16 vCPUs (AMD EPYC).", "search for a reaction's path, with the learned potential OrbMol-v2, 2 runs (26 atoms): 885 to 1,584 s each on 16 vCPUs (AMD EPYC, Intel Xeon).", "ωB97X-D3(BJ) saddle search and vibrations, and single points in four functionals, in PySCF (26 atoms): 1,417 s on 32 vCPUs (AMD EPYC).", "ωB97X-D3(BJ) relaxation of a complex, its vibrations, and single points in four functionals, in PySCF (26 atoms): 2,420 s on 32 vCPUs (Intel Xeon)."]}